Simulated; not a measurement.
{"title": "Electromigration barriers: the divacancy in NbSi2", "crystal": {"formula": "NbSi2", "structure": "C40", "space group": "P6_222 (180)", "r²SCAN conventional cell's edges in Å, and its angles": [4.794, 4.794, 6.582, 90.0, 90.0, 120.0]}, "method": "Plane-wave PAW DFT in our DFT code, in a periodic cell of 162 sites, at the perfect crystal's lattice at 0 K, with no spin–orbit coupling or zero-point energy. The learned potential PET-MAD proposed the starting structures, and gives none of the values. Structures and vibrations are r²SCAN's, without spin, with 0.25 eV of Gaussian smearing and k-points about 0.25 Å⁻¹ apart. Energies are single points on an interpolated mesh that is three times as fine, extrapolated from 0.15 eV of smearing to none, each with a search for lower electronic and magnetic states at 0.25 Å⁻¹. PBEsol and RPBE take those structures, scaled to their own volumes of the crystal. The smooth cutoff's middle is 360 eV in r²SCAN and 360 eV in the others. Each energy is corrected to zero pressure, by r²SCAN's stress and bulk modulus. The vibrations of form 2, form 3 and the saddle of hop 6 were run separately, in 51 minutes on an H100, and aren't among its listed runs.", "lab_check": "This method missed its lab check. The main method differed from the measured values of 12 energies of vacancies' formation and migration by 12% on average; 5 elements' activation energies of self-diffusion by 3% on average; 5 elements' diffusion coefficients at high temperatures by a factor of 6.9 on average (all too low); 7 tracers' activation energies in compounds by 27% on average (5 too high); and 4 tracers' diffusion coefficients in compounds by a factor of 110 on average (all too low). Those are in Al, Co, Cu, Mo, MoSi2, Ni2Si, Ni3Al, NiAl, TiAl and W, and we found no firm value for Ru, Rh or Ir. Only the compounds' tracers were outside our limits. Compounds were taken as exactly stoichiometric, though a slight excess of one element can move their energies by more than these misses.", "our_tests": "In r²SCAN, in five or six crystals of high symmetry, cells of over twice the size moved 24 single defects' formation energies by 2% on average (0.13 eV at most), and 10 vacancies' barriers by 2% (0.08 eV). One of those cells' 9 searches for an interstitial missed its lowest form, by 0.2 eV. Denser k-points moved such energies by under 1% on average, and prefactors by up to threefold. A second search, on another potential, repeated 20 of 20 defects' barriers, and VASP's single points differed on 13 by under 1% on average (0.04 eV at most). A search can still miss a lower form or route. ", "about": "As this defect travels it carries 1 Nb atom the other way and 1 Si atom the other way. A migration barrier is the highest saddle of the lowest route found on which the defect advances without end, over the lowest form that has the same atoms, which needn't lie on that route. How much it carries depends on its number too, so the activation energy adds its formation energy, with atoms taken from or given to the bulk. That is an effective energy at 300 °C, with the chemical potentials that the bulk's single defects set at the exact composition. Rates are from classical harmonic transition-state theory, with the forms in equilibrium with each other, and are poor for barriers under about 0.15 eV. All methods use r²SCAN's vibrations of all the free atoms, in which any mode under 1.0 THz counts as that, but for a saddle's unstable one. Diffusion is that of a walk on the listed hops. A hop with no prefactor of its own takes that of r²SCAN's limiting one, and a form with no vibrations of its own takes the entropy of r²SCAN's lowest. The walk's count of parallel paths can be threefold off. The temperatures stand for a working chip, an accelerated test and the hottest step in making its wiring, at zero pressure. The current's force isn't calculated here. Lengths are in Å, volumes in Å³, charges in e and moments in μB. Directions have three indices. Bader charges are rough, and are left out where the program found their basins unstable.", "search": {"about": "The potential tried hops of near atoms of either element into an empty site, and of two in a chain where one alone fell back. The defect had to stay within about 5 Å across, with at most three further misplaced atoms or empty sites. It sought no saddle over 7 eV. r²SCAN screened the likely hops by single points, and refined the lowest routes by climbing-image elastic bands.", "on the potential": {"forms": 141, "elastic bands": 569}, "in r²SCAN": {"single points": 26, "relaxations": 8, "elastic bands": 10}}, "effective formation energy of its lowest form, eV": {"r²SCAN": 4.6, "PBEsol": 4.81, "RPBE": 4.25, "spread": "0.56 eV, or 12% of their mean size"}, "binding energy of form 1 against its parts far apart (Si vacancy and Nb vacancy), in eV, positive if bound": {"r²SCAN": 0.22, "PBEsol": 0.2, "RPBE": 0.17}, "supercell": [[0.0, 0.0, 13.1637], [14.3827, 0.0, 0.0], [7.1914, 12.4558, 0.0]], "perfect crystal, in r²SCAN": {"Si": {"mean Bader charge": -0.45, "mean Bader volume": 15.0}, "Nb": {"mean Bader charge": 0.9, "mean Bader volume": 13.7}}, "forms, with energies over each method's lowest": [{"form": 1, "energy, eV": {"r²SCAN": 0.0, "PBEsol": 0.0, "RPBE": 0.0}, "in r²SCAN": {"parts": [{"part": "Si vacancy", "neighbours": {"Si": "1 at 2.45, 1 at 2.58, 2 at 2.69, 1 at 2.72, 1 at 3.05, 1 at 3.12", "Nb": "1 at 2.63, 1 at 2.67, 1 at 2.76, 1 at 2.89"}, "neighbours in the perfect cell": {"Si": "2 at 2.56, 1 at 2.63, 2 at 2.84, 2 at 3.16", "Nb": "2 at 2.61, 2 at 2.73, 1 at 2.84"}, "neighbours' mean Bader charges": {"Si": -0.42, "Nb": 0.91}}, {"part": "Nb vacancy", "neighbours": {"Si": "1 at 2.44, 2 at 2.46, 1 at 2.55, 1 at 2.64, 1 at 2.66, 1 at 2.74, 1 at 2.76, 1 at 2.82", "Nb": "1 at 3.26, 2 at 3.28, 1 at 3.30"}, "neighbours in the perfect cell": {"Si": "4 at 2.61, 4 at 2.73, 2 at 2.84", "Nb": "4 at 3.25"}, "neighbours' mean Bader charges": {"Si": -0.36, "Nb": 0.88}}], "the parts' distances from each other": [2.73], "structure": {"elements, in order": "Si107Nb53", "positions": [[2.3622, 2.7715, 3.2692], [13.1194, 3.4908, 5.4775], [15.6244, 3.3753, 1.1098], [14.3524, 1.4221, 3.2712], [3.6386, 0.6637, 5.4817], [2.3954, 2.8316, 9.8689], [13.1914, 3.3476, 12.1593], [15.6365, 3.4992, 7.696], [14.3669, 1.3047, 9.8781], [3.5904, 0.6705, 12.0899], [1.1266, 0.6552, 7.6893], [7.1941, 2.8274, 3.2874], [3.5307, 3.4957, 5.4714], [6.0542, 3.4954, 1.0966], [4.7912, 1.3167, 3.2912], [8.4506, 0.6598, 5.4802], [5.9131, 0.6472, 1.0998], [7.1884, 2.8336, 9.8717], [3.5391, 3.5033, 12.0667], [6.0526, 3.494, 7.6762], [4.7872, 1.3095, 9.8835], [8.4373, 0.6572, 12.0697], [5.9314, 0.6607, 7.6776], [4.7974, 6.9847, 3.2851], [15.5261, 7.65, 5.4872], [18.0364, 7.6435, 1.0987], [16.7836, 5.4636, 3.2904], [6.0559, 4.8106, 5.4831], [3.5061, 4.7946, 1.0973], [4.7972, 6.9892, 9.8692], [15.5268, 7.637, 12.0712], [18.0411, 7.6511, 7.6777], [16.7772, 5.4706, 9.879], [6.0527, 4.8128, 12.0671], [3.5366, 4.8103, 7.6769], [12.0995, 2.7098, 3.2156], [8.3436, 3.493, 5.4766], [10.9259, 3.4488, 1.0843], [9.6048, 1.3178, 3.2823], [13.2603, 0.683, 5.4713], [10.7444, 0.667, 1.089], [11.9983, 2.8463, 9.8875], [8.3359, 3.4897, 12.0675], [10.8549, 3.4884, 7.6848], [9.5874, 1.3105, 9.865], [13.2006, 0.7997, 12.1861], [10.7392, 0.6635, 7.6828], [9.5933, 6.9842, 3.2879], [5.9391, 7.6511, 5.4811], [8.4572, 7.6598, 1.0895], [7.2083, 5.4615, 3.2825], [10.8548, 4.7972, 5.4793], [8.358, 4.8012, 1.0883], [9.5885, 6.9896, 9.8726], [5.9324, 7.658, 12.0681], [8.4508, 7.6496, 7.6739], [7.1956, 5.4686, 9.8721], [10.8474, 4.7981, 12.0608], [8.3332, 4.8099, 7.6727], [7.1994, 11.2393, 3.2186], [17.9276, 11.8037, 5.486], [20.3765, 11.7883, 1.0914], [19.1838, 9.6242, 3.2805], [8.4428, 8.9737, 5.478], [5.9422, 8.9784, 1.1026], [7.2122, 11.1602, 9.9147], [17.9199, 11.8101, 12.0738], [20.4309, 11.7999, 7.6794], [19.1785, 9.629, 9.8678], [8.4437, 8.9809, 12.0547], [5.9396, 8.9752, 7.6716], [14.3869, 6.9802, 3.293], [10.7259, 7.6477, 5.4829], [13.2392, 7.621, 1.1055], [11.9984, 5.4646, 3.2954], [15.6437, 4.8055, 5.4954], [13.1376, 4.7354, 1.1119], [14.379, 6.976, 9.8799], [10.7296, 7.643, 12.0684], [13.2434, 7.6456, 7.6826], [11.9946, 5.4568, 9.878], [15.6323, 4.782, 12.09], [13.1324, 4.8031, 7.6772], [11.9563, 11.1601, 3.2621], [8.3232, 11.8189, 5.484], [10.7131, 11.8507, 1.0788], [9.584, 9.6226, 3.2925], [13.2413, 8.9635, 5.4828], [10.7272, 8.9733, 1.1019], [11.98, 11.1422, 9.8743], [8.3237, 11.8702, 12.147], [10.8416, 11.7993, 7.6739], [9.5872, 9.6286, 9.875], [13.2413, 8.9447, 12.0715], [10.7279, 8.967, 7.6786], [16.7823, 11.1399, 3.2845], [13.1193, 11.796, 5.4779], [15.6483, 11.8043, 1.0927], [14.3775, 9.6197, 3.2861], [18.0413, 8.9697, 5.4804], [15.5216, 8.9563, 1.0965], [16.7788, 11.138, 9.8765], [13.1104, 11.7991, 12.0691], [15.6441, 11.8014, 7.6766], [14.3814, 9.6165, 9.8716], [18.037, 8.959, 12.0635], [15.5237, 8.9651, 7.6784], [1.2009, 2.0877, 5.5252], [2.3799, 0.0116, 3.3243], [13.1831, 2.0801, 7.6822], [1.2132, 2.0897, 12.0048], [2.396, 0.0043, 9.8655], [3.6346, 2.1083, 1.0989], [5.9964, 2.0781, 5.4821], [7.1915, -0.0053, 3.288], [3.5978, 2.0777, 7.6802], [5.9891, 2.0769, 12.0727], [7.1868, -0.0045, 9.8708], [15.5794, 6.2177, 1.0977], [3.5998, 6.2356, 5.4849], [4.8037, 4.1542, 3.2876], [15.5834, 6.2339, 7.6802], [3.6037, 6.2367, 12.0672], [4.7992, 4.1576, 9.8709], [8.3874, 2.072, 1.0993], [10.7914, 2.0802, 5.4855], [11.9746, 0.0033, 3.2981], [8.3911, 2.0775, 7.6775], [10.7653, 2.0698, 12.0347], [11.9891, -0.004, 9.8849], [5.9992, 6.2291, 1.0953], [8.3956, 6.2268, 5.4807], [9.6125, 4.1287, 3.2745], [5.995, 6.2312, 7.6759], [8.3908, 6.2306, 12.0651], [9.5889, 4.1513, 9.867], [17.9719, 10.3726, 1.0887], [5.9989, 10.3925, 5.4635], [7.1927, 8.3019, 3.2889], [17.9811, 10.3841, 7.6762], [5.9696, 10.389, 12.0713], [7.1894, 8.3107, 9.8695], [10.8052, 6.2021, 1.098], [13.1872, 6.2286, 5.4907], [14.4011, 4.1614, 3.317], [10.7898, 6.2289, 7.6788], [13.193, 6.2, 12.0811], [14.3814, 4.1466, 9.8812], [8.3833, 10.3561, 1.0943], [10.7808, 10.3923, 5.4763], [11.9849, 8.3011, 3.2936], [8.3847, 10.3803, 7.681], [10.7921, 10.3729, 12.0652], [11.9861, 8.2975, 9.8722], [13.1755, 10.3782, 1.0939], [15.5779, 10.3815, 5.4828], [16.7792, 8.2969, 3.2918], [13.1832, 10.3821, 7.6799], [15.5667, 10.3761, 12.0651], [16.778, 8.2986, 9.8721]]}}}, {"form": 2, "energy, eV": {"r²SCAN": 0.05, "PBEsol": 0.06, "RPBE": 0.04}, "in r²SCAN": {"parts": ["Si vacancy", "Nb vacancy"], "the parts' distances from each other": [2.61], "its vibrations' entropy over form 1's, with thermal expansion, in k": 0.2, "its share of these defects at 300 °C": 0.3}}, {"form": 3, "energy, eV": {"r²SCAN": 0.12, "PBEsol": 0.11, "RPBE": 0.09}, "in r²SCAN": {"parts": ["Si vacancy", "Nb vacancy"], "the parts' distances from each other": [2.84], "its vibrations' entropy over form 1's, with thermal expansion, in k": 0.5, "its share of these defects at 300 °C": 0.05}}, {"form": 4, "energy, eV": {"r²SCAN": 0.15, "PBEsol": 0.16, "RPBE": 0.13}, "in r²SCAN": {"parts": ["Si vacancy", "Nb vacancy"], "the parts' distances from each other": [4.21]}}, {"form": 5, "energy, eV": {"r²SCAN": 2.01, "PBEsol": 2.02, "RPBE": 1.91}, "in r²SCAN": {"parts": ["Si vacancy", "Si vacancy", "Si on Nb's site"], "the parts' distances from each other, from an antisite's lattice site": [4.7, 2.61, 2.73], "other atoms far off any site, with that distance": [["Si", 0.69]]}}, {"form": 6, "energy, eV": {"r²SCAN": 2.05, "PBEsol": 2.01, "RPBE": 1.91}, "in r²SCAN": {"parts": ["Si vacancy", "Si vacancy", "Si on Nb's site"], "the parts' distances from each other, from an antisite's lattice site": [4.79, 2.73, 2.73], "other atoms far off any site, with that distance": [["Si", 0.74]]}}, {"form": 7, "energy, eV": {"r²SCAN": 2.19, "PBEsol": 2.08, "RPBE": 2.02}, "in r²SCAN": {"parts": ["Nb vacancy", "Nb vacancy", "Nb on Si's site"], "the parts' distances from each other, from an antisite's lattice site": [3.25, 2.73, 2.61], "other atoms far off any site, with that distance": [["Nb", 0.76]]}}], "hops, with energies likewise": [{"hop": 1, "from form": 2, "to form": 5, "moves": ["Si goes 2.36 Å along about ⟨1-20⟩, from Si's site to Nb's site"], "saddle, eV": {"r²SCAN": 2.09, "PBEsol": 2.12, "RPBE": 1.99}}, {"hop": 2, "from form": 1, "to form": 6, "moves": ["Si goes 2.39 Å, from Si's site to Nb's site"], "saddle, eV": {"r²SCAN": 2.11, "PBEsol": 2.08, "RPBE": 1.98}}, {"hop": 3, "from form": 2, "to form": 2, "moves": ["Si goes 4.8 Å, from Si's site to Si's site"], "saddle, eV": {"r²SCAN": 2.13, "PBEsol": 2.06, "RPBE": 1.98}}, {"hop": 4, "from form": 1, "to form": 5, "moves": ["Si goes 2.62 Å along about ⟨-212⟩, from Si's site to Nb's site"], "saddle, eV": {"r²SCAN": 2.14, "PBEsol": 2.08, "RPBE": 2.0}}, {"hop": 5, "from form": 2, "to form": 1, "moves": ["Si goes 4.07 Å, from Si's site to Si's site"], "saddle, eV": {"r²SCAN": 2.18, "PBEsol": 2.07, "RPBE": 2.0}}, {"hop": 6, "from form": 2, "to form": 7, "moves": ["Nb goes 2.42 Å, from Nb's site to Si's site"], "saddle, eV": {"r²SCAN": 2.44, "PBEsol": 2.32, "RPBE": 2.26}, "r²SCAN Vineyard prefactor from form 1, THz": 63.0}, {"hop": 7, "from form": 1, "to form": 7, "moves": ["Nb goes 1.99 Å, from Nb's site to Si's site"], "saddle, eV": {"r²SCAN": 2.53, "PBEsol": 2.36, "RPBE": 2.33}, "r²SCAN Vineyard prefactor from form 1, THz": 290.0}], "directions": {"in the basal plane": {"the hops in one period of r²SCAN's route, each in some orientation and sense": [7, 6, 5, 7, 6, 5], "limiting hop": {"r²SCAN": 7, "PBEsol": 7, "RPBE": 7}, "migration barrier, eV": {"r²SCAN": 2.53, "PBEsol": 2.36, "RPBE": 2.33, "spread": "0.20 eV, or 8% of their mean size"}, "activation energy, with its formation, eV": {"r²SCAN": 7.13, "PBEsol": 7.17, "RPBE": 6.58, "spread": "0.59 eV, or 9% of their mean size"}, "r²SCAN migration volume": -2.7, "rates": {"r²SCAN unstable mode, i THz": 3.4, "r²SCAN Vineyard prefactor from form 1, in the fixed cell, THz": 290.0, "prefactor with thermal expansion, as used, THz": 110.0, "log10 of the passages over one such saddle each way, per second, over the number of defects in the lowest form": {"100 °C": {"r²SCAN": -20.1, "PBEsol": -17.8, "RPBE": -17.4, "spread": 2.7}, "300 °C": {"r²SCAN": -8.2, "PBEsol": -6.7, "RPBE": -6.4, "spread": 1.8}, "400 °C": {"r²SCAN": -4.9, "PBEsol": -3.6, "RPBE": -3.4, "spread": 1.5}}}, "log10 of the defect's own diffusion coefficient at 300 °C, in cm²/s": {"r²SCAN": -24.1, "PBEsol": -22.7, "RPBE": -22.4}, "limiting saddle, in r²SCAN": {"moving atoms": [{"element": "Nb", "off the straight line": 0.09, "neighbours": {"Si": "1 at 2.53, 1 at 2.56, 1 at 2.57, 1 at 2.82, 1 at 2.90, 1 at 2.95", "Nb": "1 at 3.10"}, "Bader charge": 0.95, "Bader volume": 16.7}], "structure": {"elements, in order": "Si107Nb53", "positions": [[2.4184, 2.8279, 3.3117], [13.1198, 3.4828, 5.4826], [15.7261, 3.5319, 1.2044], [14.357, 1.4541, 3.0037], [3.6334, 0.6701, 5.4683], [2.312, 2.7521, 9.9138], [13.2381, 3.2685, 12.2394], [15.6361, 3.4888, 7.6851], [14.4255, 1.3767, 9.9768], [3.5978, 0.6517, 12.1184], [1.1248, 0.6707, 7.676], [7.2039, 2.8281, 3.2915], [3.5404, 3.504, 5.4842], [6.0676, 3.4969, 1.1052], [4.8108, 1.3204, 3.2994], [8.4557, 0.6629, 5.4752], [5.9331, 0.6438, 1.095], [7.1814, 2.8262, 9.8771], [3.5096, 3.4801, 12.0888], [6.0365, 3.4963, 7.6863], [4.7611, 1.3146, 9.8897], [8.4259, 0.6502, 12.0675], [5.9197, 0.6598, 7.6781], [4.8039, 7.005, 3.2904], [15.5293, 7.6558, 5.4858], [18.0499, 7.6584, 1.0933], [16.7984, 5.5006, 3.3046], [6.0651, 4.8164, 5.4923], [3.5584, 4.8239, 1.1218], [4.7862, 6.9837, 9.8751], [15.5241, 7.6176, 12.0646], [18.0355, 7.6556, 7.6815], [16.7647, 5.46, 9.8771], [6.0326, 4.8068, 12.0789], [3.5283, 4.8018, 7.6886], [12.1245, 2.7218, 3.2121], [8.3457, 3.4959, 5.478], [10.9195, 3.4485, 1.0772], [9.6177, 1.3161, 3.2723], [13.2694, 0.7004, 5.4336], [10.7643, 0.658, 1.0705], [12.0016, 2.8484, 9.9003], [8.3214, 3.4892, 12.0666], [10.8507, 3.4847, 7.6854], [9.5719, 1.3075, 9.8564], [13.0245, 0.7549, 12.0879], [10.7251, 0.6685, 7.6643], [9.5952, 6.9929, 3.2937], [5.9437, 7.6575, 5.482], [8.4564, 7.6613, 1.0918], [7.2148, 5.4636, 3.2855], [10.8563, 4.7968, 5.4832], [8.3612, 4.8034, 1.0918], [9.5838, 6.978, 9.8721], [5.9257, 7.6565, 12.0721], [8.4467, 7.6521, 7.6761], [7.1763, 5.456, 9.8778], [10.8402, 4.7951, 12.0665], [8.3271, 4.8109, 7.6757], [7.2083, 11.1837, 3.2647], [17.9324, 11.8079, 5.4742], [20.6664, 12.0701, 1.0936], [19.1861, 9.6515, 3.27], [8.4489, 8.976, 5.4732], [5.9467, 9.0062, 1.0901], [7.1531, 11.1507, 9.8531], [17.8996, 11.8006, 12.0602], [20.4282, 11.8324, 7.6449], [19.1699, 9.6171, 9.8642], [8.4485, 8.9373, 12.0645], [5.9377, 8.9754, 7.6723], [14.3874, 6.989, 3.2925], [10.7296, 7.6497, 5.4846], [13.2348, 7.6125, 1.1055], [11.9883, 5.4754, 3.3048], [15.6546, 4.8129, 5.5066], [13.1091, 4.7244, 1.1327], [14.3711, 6.9687, 9.8839], [10.7373, 7.6224, 12.0667], [13.2399, 7.6472, 7.6821], [11.9886, 5.4501, 9.889], [15.619, 4.7539, 12.0764], [13.1325, 4.7989, 7.6794], [11.9605, 11.1637, 3.2686], [8.3291, 11.8355, 5.4597], [10.7593, 11.8427, 1.0709], [9.5862, 9.6359, 3.2816], [13.2416, 8.9656, 5.4838], [10.7315, 8.9669, 1.0979], [11.969, 11.1461, 9.8761], [8.3765, 11.5567, 11.9597], [10.8285, 11.8131, 7.6721], [9.5787, 9.6191, 9.8667], [13.2383, 8.9268, 12.0752], [10.729, 8.9674, 7.6726], [16.7864, 11.1394, 3.2792], [13.117, 11.8017, 5.4805], [15.6543, 11.8057, 1.0895], [14.38, 9.6267, 3.2879], [18.046, 8.9714, 5.4772], [15.5161, 8.9517, 1.0946], [16.7666, 11.1354, 9.8695], [13.1223, 11.7939, 12.0717], [15.6347, 11.8033, 7.6723], [14.3721, 9.614, 9.8737], [18.0308, 8.9549, 12.0572], [15.5194, 8.9669, 7.6788], [1.1894, 2.0883, 5.4659], [2.3698, 0.0533, 3.2634], [13.1827, 2.0751, 7.691], [0.9129, 1.4064, 13.0734], [2.3735, 0.0194, 9.8899], [3.6686, 2.1195, 1.1388], [5.9964, 2.0822, 5.4859], [7.1948, -0.0051, 3.2902], [3.5894, 2.085, 7.6742], [5.9667, 2.076, 12.0731], [7.1784, -0.0055, 9.8677], [15.5803, 6.2047, 1.0946], [3.6091, 6.2424, 5.4965], [4.8204, 4.1676, 3.3057], [15.58, 6.2327, 7.683], [3.5816, 6.2118, 12.0674], [4.7687, 4.1271, 9.8924], [8.3955, 2.0736, 1.0958], [10.7956, 2.0823, 5.474], [11.9868, -0.0032, 3.2856], [8.3782, 2.0793, 7.6756], [10.7374, 2.0701, 12.0228], [11.9766, -0.0048, 9.8559], [6.0088, 6.2426, 1.1029], [8.3979, 6.2297, 5.4849], [9.6159, 4.1292, 3.2756], [5.9888, 6.2322, 7.6821], [8.3864, 6.2222, 12.0661], [9.5759, 4.1498, 9.8685], [17.9799, 10.3869, 1.0751], [6.001, 10.3944, 5.4677], [7.1982, 8.3169, 3.2809], [17.9772, 10.3882, 7.671], [5.9549, 10.3889, 12.0597], [7.1833, 8.2996, 9.8693], [10.7955, 6.2067, 1.1017], [13.1924, 6.231, 5.4941], [14.4041, 4.2022, 3.3497], [10.7892, 6.2284, 7.68], [13.1971, 6.1801, 12.0893], [14.3687, 4.1428, 9.8718], [8.398, 10.411, 1.0777], [10.7801, 10.394, 5.4768], [11.9845, 8.3099, 3.2916], [8.382, 10.3882, 7.6685], [10.8174, 10.3425, 12.0625], [11.9788, 8.296, 9.8726], [13.1815, 10.3714, 1.0949], [15.5794, 10.386, 5.4812], [16.7856, 8.312, 3.2835], [13.1729, 10.383, 7.6816], [15.565, 10.3652, 12.0667], [16.7706, 8.2999, 9.8693]]}}}, "along c": {"the hops in one period of r²SCAN's route, each in some orientation and sense": [7, 6, 3, 6, 7, 2, 2, 7, 6, 1, 4], "limiting hop": {"r²SCAN": 7, "PBEsol": 7, "RPBE": 7}, "energies and rates": "the same as in the basal plane", "log10 of the defect's own diffusion coefficient at 300 °C, in cm²/s": {"r²SCAN": -23.8, "PBEsol": -22.5, "RPBE": -22.2}}}, "for reference, copper's vacancy, calculated alike": {"migration barrier, eV": {"r²SCAN": 0.81, "PBEsol": 0.82, "RPBE": 0.69}, "activation energy, with its formation, eV": {"r²SCAN": 1.96, "PBEsol": 2.07, "RPBE": 1.68}}, "doubts": ["Some of these results are doubtful; see the notes after them."], "notes_on_the_results": {"doubts": ["The potential's search left paths untried or unsettled that might be lower."]}, "run_times": ["r²SCAN relaxation of the crystal, and its stresses in each functional, in our DFT code (9 atoms): 58 s on 16 vCPUs (AMD EPYC).", "r²SCAN relaxation in our DFT code (162 atoms): 20 s on 16 vCPUs (AMD EPYC).", "r²SCAN single point, with a search for lower electronic states, in our DFT code, 15 runs (160 to 162 atoms): 23 to 35 s each on one H200.", "PBEsol single point, with a search for lower electronic states, in our DFT code, 15 runs (160 to 162 atoms): 16 to 39 s each on one H200.", "RPBE single point, with a search for lower electronic states, in our DFT code, 15 runs (160 to 162 atoms): 16 to 32 s each on one H200.", "r²SCAN vibrations in our DFT code, 4 runs (160 to 162 atoms): 14 to 973 s each on one H200.", "search for forms and paths on a learned potential (160 atoms): 11,680 s on 16 vCPUs (AMD EPYC).", "r²SCAN single points on proposed structures in our DFT code, 5 runs (160 atoms): 10 to 21 s each on one H200.", "r²SCAN relaxation in our DFT code, 8 runs (160 atoms): 8 to 20 s each on one H200.", "r²SCAN climbing-image elastic band in our DFT code, 10 runs (160 atoms): 20 to 35 s each on one H200."]}